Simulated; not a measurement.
{"series": "Adsorption of the radicals CH3, NH2, OH and F on fluorinated anatase TiO₂(101), with 5.2 terminal F and 5.2 bridging F per nm²", "what_changes": "the element", "about": "These values are gathered from the members' own records, and the series may have further members that aren't given here. A pair of members is compared in the methods that have both. The methods disagree on it if two put it in opposite orders, each by more than any stated margin, and it's otherwise too close to tell if one is within that margin. Signs are counted likewise. A percentage is null where the mean size is within the margin. Agreement between methods doesn't show that they're right.", "quantities": [{"quantity": "adsorption energy, in eV", "methods_and_checks": ["Plane-wave PAW DFT, with one adsorbate in a periodic slab's cell. A learned potential proposed the poses, r²SCAN+rVV10 relaxed the best, and the other functionals took its lowest structure, which they relaxed again on metals and left as it was elsewhere, so another form may be lower in them. Each value is for the lowest structure found in which the adsorbate stays whole, counted from the clean slab and the free adsorbate, and is negative for binding. A member that reacted in every start, or in effect in its lowest structure, is missing. Reactions weren't searched for and no barrier was calculated, so a member with no remark on a lower product may be only metastable too. Members can also differ in their cell, as each one's coverage shows, and unlike surfaces in their slab's thickness and in how fully they're ended."], "members": [{"member": "NH2", "note": "0.9 per nm²; N bonded to the surface's Ti at 2.22 Å; its class is unchecked against measurements", "r²SCAN+rVV10": -0.54, "rev-vdW-DF2": -0.46, "RPBE-D3": -0.38, "HSE06-D3": -0.4, "ωB97M-V": -0.46}, {"member": "OH", "note": "0.9 per nm²; O bonded to the surface's Ti at 2.11 Å; its class is unchecked against measurements", "r²SCAN+rVV10": -0.31, "rev-vdW-DF2": -0.36, "RPBE-D3": -0.12, "HSE06-D3": -0.01, "ωB97M-V": -0.04}, {"member": "F", "note": "0.9 per nm²; F bonded to the surface's Ti at 2.02 Å, reaching below the outermost atoms; its class is unchecked against measurements", "r²SCAN+rVV10": -0.81, "rev-vdW-DF2": -0.89, "RPBE-D3": -0.44, "HSE06-D3": -0.3, "ωB97M-V": -0.38}], "agreement": {"margin": 0.05, "all methods": {"on_each_member's_sign": {"agree": 2, "disagree": 0, "too_close_to_tell": 1}, "on_each_pair's_order": {"agree": 2, "disagree": 1}}, "rev-vdW-DF2 against r²SCAN+rVV10": {"on_each_member's_sign": {"agree": 3, "disagree": 0}, "on_each_pair's_order": {"agree": 3, "disagree": 0}, "mean_difference": -0.0167, "mean_absolute_difference_as_percent_of_the_mean_size": 12.7, "mean_absolute_difference_in_changes_between_members_as_percent_of_their_mean_size": 32.0}, "RPBE-D3 against r²SCAN+rVV10": {"on_each_member's_sign": {"agree": 3, "disagree": 0}, "on_each_pair's_order": {"agree": 3, "disagree": 0}, "mean_difference": 0.24, "mean_absolute_difference_as_percent_of_the_mean_size": 43.4, "mean_absolute_difference_in_changes_between_members_as_percent_of_their_mean_size": 42.0}, "HSE06-D3 against r²SCAN+rVV10": {"on_each_member's_sign": {"agree": 2, "disagree": 0, "too_close_to_tell": 1}, "on_each_pair's_order": {"agree": 2, "disagree": 1}, "mean_difference": 0.317, "mean_absolute_difference_as_percent_of_the_mean_size": 57.2, "mean_absolute_difference_in_changes_between_members_as_percent_of_their_mean_size": 74.0}, "ωB97M-V against r²SCAN+rVV10": {"on_each_member's_sign": {"agree": 2, "disagree": 0, "too_close_to_tell": 1}, "on_each_pair's_order": {"agree": 2, "disagree": 1}, "mean_difference": 0.26, "mean_absolute_difference_as_percent_of_the_mean_size": 47.0, "mean_absolute_difference_in_changes_between_members_as_percent_of_their_mean_size": 70.0}}}]}